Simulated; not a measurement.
{"formula": "Ga2GeAt6", "space_group": "R3", "property": "Bader charges", "method": {"name": "r²SCAN+rVV10, with Bader's analysis of the density", "program": "our DFT code", "known_error": "In our tests on over 100 crystals, our DFT code's and VASP's mean charges of an element differed by 0.01 e in the median, and by about 0.3 e at most, in perchlorates, where our DFT code's match a calculation with all the electrons."}, "notes": ["A Bader charge is not an oxidation state: in a salt it's usually smaller, and in an alloy it also counts how the atoms share the space.", "Our own script averages the atoms' charges, and gives any maximum of the density on a bond between two like atoms of a non-metal or metalloid to those atoms.", "The values leave out spin–orbit coupling.", "The remaining notes are on the crystal's structure and ground state.", "Nearly all the compounds of At from which the hull is built are copies of like elements' compounds, so a missing competing phase is likelier than usual.", "Spin–orbit coupling, left out unless a result names it, is strong in At. In our r²SCAN tests it raised four astatides' formation energies by 0.2 eV per At atom, lowered KAtF₄'s by as much, and narrowed the astatides' gaps by up to 0.9 eV.", "The gap in r²SCAN+rVV10 is typically 20 to 30% too narrow, by our tests.", "With spin–orbit coupling a gap in r²SCAN+rVV10 is usually too narrow, so it needn't be nearer the real one than the gap without."], "values": {"mean_charges_e": {"Ga": 0.59, "Ge": 0.6, "At": -0.3}, "mean_basin_volumes_Å3": {"Ga": 18.7, "Ge": 22.2, "At": 50.6}}, "structure": {"cell": {"a": 7.437, "c": 22.8}, "sites": [["Ga", "3a", 0, 0, 0], ["Ga", "3a", 0, 0, 0.1041], ["Ge", "3a", 0, 0, 0.384], ["At", "9b", 0.0095, 0.3495, 0.962], ["At", "9b", 0.0078, 0.657, 0.1403]], "relaxed_in": "r²SCAN+rVV10", "starting_structure": "a guess, made by putting other elements into a known structure and scaling its cell"}, "ground_state": {"method": "r²SCAN+rVV10", "program": "our DFT code", "energy_above_hull_meV_per_atom": 32, "magnetic_order": "none"}, "run_times": {"this_property": ["Our DFT code, r²SCAN+rVV10 single point with Bader charges (9 atoms, 100 k-points): 91 s on 4 vCPUs (Intel Xeon)."]}}